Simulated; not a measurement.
{"formula": "SrTa2F11", "space_group": "Ibam", "property": "band gap", "method": {"name": "HSE06, without phonons or spin–orbit coupling", "program": "dft", "known_error": "In our tests HSE06 and r²SCAN disagreed on which magnets are half-metals, as on Co₂MnSi and Co₂FeSi, and we have no test of one spin's gap against measurement."}, "notes": ["HSE06 exaggerates a metal's splitting of the spins, and can make a half-metal of one that really has no such gap, or no moments.", "The calculation keeps the crystal's symmetry, so it could miss a gap that needs orbitals or charges to order, or atoms to pair.", "Spin–orbit coupling, which is left out, can open a gap in a partly filled 4d or 5d shell.", "An atomic sphere holds only a third to three quarters of a 4d or 5d ion's spin.", "The remaining notes are on the crystal's structure and ground state.", "Without a U, r²SCAN can turn an insulating oxide or halide with moments into a metal.", "r²SCAN can give a metal moments that are too large, or that the real one lacks, and can choose the wrong order."], "caution": "The crystal's structure or ground state is in some doubt; see the notes after the results.", "values": {"band_gap_eV": 0.0, "gap_of_one_spin_eV": 8.07, "sizes_of_the_largest_moments_within_atomic_spheres_μB": {"Ta": 0.2}}, "structure": {"cell": {"a": 7.664, "b": 9.99, "c": 11.226}, "sites": [["Sr", "4a", 0, 0, 0.25], ["Ta", "8j", 0.1314, 0.3202, 0], ["F", "4d", 0.5, 0, 0], ["F", "8j", 0.1358, 0.7169, 0], ["F", "16k", 0.0965, 0.1922, 0.128], ["F", "16k", 0.2445, 0.076, 0.3803]], "relaxed_in": "r²SCAN", "starting_structure": "a guess, made by putting other elements into a known structure and scaling its cell"}, "ground_state": {"method": "r²SCAN", "program": "dft", "energy_above_hull_meV_per_atom": 59, "band_gap_eV": 0.0, "band_gap_with_spin_orbit_eV": 0.0, "magnetic_order": "ferromagnetic", "kind_of_order_is_decided_in_this_method": false}, "notes_on_the_results": {"notes": ["The bands touch, cross or nearly do, so any gap is under 0.05 eV.", "The band edges aren't followed once the gap has closed, so how far the bands overlap or have crossed is unknown.", "It is a half-metal in HSE06: the minority spin has a gap of 8.07 eV, with the Fermi level about 7.0 eV above the gap's lower edge.", "In r²SCAN it is a half-metal too.", "The remaining notes are on the crystal's structure and ground state.", "The magnetic order is undecided, since the lowest states are too close to rank with confidence."]}, "run_times": {"this_property": ["HSE06 single point with band energies, 2 runs (28 atoms, 45 k-points, bands at 7 k-points, spin-polarised): 70 to 73 s each on 32 vCPUs (AMD EPYC).", "PBEsol+U single point, 2 runs (28 atoms, 2×2×2 k-mesh, spin-polarised): 13 s each on 4 vCPUs (AMD EPYC).", "PBEsol+U search for the lowest filling of the orbitals (28 atoms, 2×2×2 k-mesh, spin-polarised, light settings): 2.5 min on 4 vCPUs (AMD EPYC).", "Together these used 88 vCPU-minutes."]}}